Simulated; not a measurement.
{"formula": "Ti6Al2O", "space_group": "P-3m1", "property": "plasma frequency and Fermi velocity", "method": {"name": "r²SCAN", "program": "The DFT code and BoltzTraP2 26.3.1", "known_error": "In our tests on 28 metals, its plasma frequencies missed the measured ones by 13% in the median and were mostly too high, most of all in the magnets Fe and FeSn, at 1.7 and 2.6 times the measured."}, "notes": ["BoltzTraP2 interpolated the bands from 1308 irreducible k-points. The sums over the Fermi surface are at 300 K, without spin–orbit coupling. The plasma frequency is Drude's, unscreened. All electrons are taken to have one mean free path λ, which isn't calculated. Correlations that make electrons heavier are left out."], "caution": "The crystal's structure or ground state is in some doubt; see the notes after the results.", "values": {"plasma_frequency_eV": 1.52, "rms_fermi_velocity_1e5_m_per_s": 1.45, "resistivity_times_mean_free_path_1e-16_ohm_m2": 35.1, "lowest_plasma_frequency_eV": 1.28, "highest_plasma_frequency_eV": 1.9, "resistivity_times_mean_free_path_along_best_axis_1e-16_ohm_m2": 26.9, "resistivity_times_mean_free_path_along_worst_axis_1e-16_ohm_m2": 41.3}, "structure": {"cell": {"a": 5.777, "c": 4.671}, "sites": [["Ti", "6i", 0.1696, 0.8304, 0.2627], ["Al", "2d", "1/3", "2/3", 0.7553], ["O", "1a", 0, 0, 0]], "relaxed_in": "r²SCAN", "starting_structure": "a guess, made by putting other elements into another crystal's structure, and relaxing or resizing it with learned potentials"}, "ground_state": {"method": "r²SCAN", "program": "dft", "energy_above_hull_meV_per_atom": 0, "magnetic_order": "none"}, "notes_on_the_results": {"notes": ["The plasma frequency is 1.28 eV in the ab plane and 1.90 along c, with a root mean square of 1.52.", "The resistivity times λ is 41.3 × 10⁻¹⁶ Ω m² in the ab plane and 26.9 along c, with a harmonic mean of 35.1.", "The remaining notes are on the crystal's structure and ground state.", "Learned potentials relaxed some other structures of this formula and put them higher, and DFT didn't calculate them, so one may still be lower."]}, "run_times": {"this_property": ["r²SCAN single point with band energies (9 atoms, 432 k-points, bands at 80 k-points): 13 s on 4 vCPUs (AMD EPYC).", "r²SCAN single point with band energies, 6 runs (9 atoms, 432 k-points): from 8 s (bands at 202 k-points) to 15 s (bands at 1,308 k-points) on 16 vCPUs (AMD EPYC), summing to 69 s.", "BoltzTraP2, band interpolation and Boltzmann transport, 4 runs (9 atoms, 7 bands): from 4 s (474 irreducible k-points) to 12 s (1,308 irreducible k-points) on 4 vCPUs, summing to 26 s.", "Together these used 21 vCPU-minutes."]}}